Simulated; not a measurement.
{"formula": "ZrNiCu", "space_group": "Cmcm", "property": "orbital make-up of the electronic states", "method": {"name": "r²SCAN, with Löwdin's projections of the states", "program": "our DFT code", "known_error": "In our tests on 61 crystals, our DFT code and VASP agreed within 0.05 eV on a centre and 1 point on a share nine times in ten, but another choice of orbitals often changes a share by 10 to 60% of itself, and typically moves a centre by 0.1 eV, or by 0.3 for an early metal's d and 0.7 for a metal's p."}, "notes": ["Our DFT code projects the states on free atoms' orbitals, made orthogonal by Löwdin's method, and our own script averages over energy, so counts and shares are approximate.", "A shell's centre is the mean energy of the middle 80% of its filled states, over all its element's atoms, and its marks are the means around their 10% and 90% points. Its count includes its share of the bonds, so a formally empty shell has one too.", "Energies are from the Fermi level, and states are counted down to −12 eV, or −17 for Zr 4d. A shell may have gaps between its marks, so its centre is a mean and needn't be a level. Weight in a distant band can pull a mark far out, and the centre too.", "Densities of states are of both spins, and are converged to about 5%, except beside narrow peaks and in dips. Those at the Fermi level are averaged over about 0.1 eV, so beside a steep edge they take in its tail.", "The rest of the states lies in shells that aren't named, such as most elements' outer s, or in no orbital, as between the atoms. Most metals' empty p shells aren't projected on, so their neighbours' counts and shares take in part of that weight."], "values": {"filled_shells": {"Zr 4d": {"electrons_per_atom": 3.2, "centre_eV": -2.41, "lower_mark_eV": -4.7, "upper_mark_eV": -0.4}, "Ni 3d": {"electrons_per_atom": 8.8, "centre_eV": -2.31, "lower_mark_eV": -3.7, "upper_mark_eV": -1.4}, "Cu 3d": {"electrons_per_atom": 9.7, "centre_eV": -3.25, "lower_mark_eV": -4.3, "upper_mark_eV": -1.9}}, "states_at_the_fermi_level_per_eV_per_atom": 0.53, "mean_states_per_eV_per_atom_in_ranges_from_the_fermi_level": {"−1.5 to 0 eV": 0.65, "−0.3 to 0 eV": 0.55, "0 to 0.3 eV": 0.56, "0 to 1.5 eV": 0.74}, "shares_at_the_fermi_level_percent": {"Zr 4d": 45, "Ni 3d": 20, "Cu 3d": 8, "the rest": 27}, "states_at_the_fermi_level_per_eV_per_atom_of_its_element": {"Zr 4d": 0.72, "Ni 3d": 0.32, "Cu 3d": 0.13}}, "structure": {"cell": {"a": 4.023, "b": 8.819, "c": 4.981}, "sites": [["Zr", "4c", 0, 0.2975, 0.25], ["Ni", "4c", 0, 0.5978, 0.25], ["Cu", "4a", 0, 0, 0]], "relaxed_in": "r²SCAN", "starting_structure": "a guess, made by putting other elements into another crystal's structure, and relaxing or resizing it with learned potentials"}, "ground_state": {"method": "r²SCAN", "program": "our DFT code", "energy_above_hull_meV_per_atom": 0, "magnetic_order": "none"}, "notes_on_the_results": {"notes": ["Within 1.5 eV of the Fermi level the density of states, per eV and atom and averaged over about 0.1 eV, is highest (0.86) at +0.75 eV. Within 1.5 eV of the Fermi level it is lowest (0.53) at −0.10 eV."]}, "run_times": {"this_property": ["Our DFT code, r²SCAN single point with density of states (6 atoms, 700 k-points, 4,212-point k-mesh for the density of states): 21 s on 16 vCPUs (AMD EPYC)."]}}